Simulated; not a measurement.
{"material": "C2/c Ta₂O₅(100) on Cm ScAl₃N₄(010) [wurtzite (11-20)]", "family": "junctions of semiconductors and insulators", "design": {"substrate": "ScAl3N4", "film": "Ta2O5", "fit": 1}, "method": "One abrupt interface between two stoichiometric slabs in vacuum, at 0 K, with the film strained to the substrate. Indices are on the axes of each space group's standard setting. Each crystal was relaxed beforehand in r²SCAN+rVV10 in VASP. The learned potential PET-MAD ranked its faces and endings, and with D3 chose the arrangement, and but for magnetic metals and some other magnets set the film's thinning and inner displacements and each slab's far face, which DFT holds as they are. r²SCAN+rVV10 in our DFT code (PAW, 480 eV, dipole correction) relaxed up to 6 Å on each side of the interface, and the same atoms of each slab alone, for up to three pairs of endings. The values are those of the pair with the highest work of separation less the cost of its two cuts, which is the potential's less what the bare slabs gain in DFT. Band edges are those of the unstrained bulk crystals in HSE06, plus any spin–orbit shift from r²SCAN in VASP, lined up by the atoms' potentials in each slab's middle, and followed to the interface along any field there.", "check_against_measurements": {"summary": "The valence offsets were compared with published measurements on 103 pairs, whatever face was measured, and the conduction offsets on 40, many of them derived from measured gaps. They were 0.91 and 0.93 eV off (root mean square). Half of the valence offsets were within 0.38 eV, but 19 missed by over 1 eV, and the worst by 3.9 eV. Sorted afterwards, those with a face that is said to be made neutral by a partly filled plane, or with a warning of a field, did no better than predicting no change, and those with a gap of over 6 eV were about 1.2 eV off. The work and the dipole are unchecked. About a fifth of the library was added after this comparison: most of its magnets, ordered alloys and semimetals, every crystal of over 24 atoms, and those with Pr, Nd or a noble gas.", "properties": {"valence offset": {"bar": "missed, with a mean error in a change of 0.92 eV, against a bar of 0.35 and 1.76 for predicting no change", "least_change_taken_as_resolved": "0.95 eV"}, "conduction offset": {"bar": "missed, with a mean error in a change of 0.70 eV, against a bar of 0.35 and 1.42 for predicting no change", "least_change_taken_as_resolved": "0.95 eV"}}}, "known_limit": "Our DFT code often warns that a k-mesh, which is shifted off Γ, lacks the crystal's symmetry. For 107 bulk crystals with that warning, the HSE06 gaps were within 0.1 eV of VASP's. Its effect on the slabs is untested.", "warnings": ["ScAl₃N₄ is a small ordered cell, which stands for a crystal whose mixed atoms are usually disordered. Its gap and band edges may differ from a random one's by a few tenths of an eV.", "This is the B form of Ta₂O₅, which is made under pressure, and not the form of usual films.", "Nothing tests how far the two crystals would react in time, or whether this interface could be grown. Other faces, endings or oxygen contents can give very different values."], "substrate": {"formula": "ScAl3N4", "space_group": "Cm", "lattice_lengths_A": [11.554, 3.202, 5.592], "face": "(010)", "cells_in_the_ending": 1, "outer_planes_before_relaxing": "ScAl₃N₄, ScAl₃N₄ at 1.6 Å", "on_the_relaxed_bare_face": "each element's outermost atom lies at a depth of 0.0 Å for Sc, 0.1 Å for N and 0.4 Å for Al", "hse06_gap_eV": 5.04, "r2scan_rvv10_gap_without_spin_orbit_coupling_eV": 4.23, "spin_orbit_coupling_included": false, "bare_ionisation_energy_eV": 6.02, "bare_electron_affinity_eV": 0.98}, "film": {"formula": "Ta2O5", "space_group": "C2/c", "lattice_lengths_A": [12.798, 4.838, 5.511], "face": "(100)", "cells_in_the_ending": 1, "outer_planes_before_relaxing": "O₂, Ta₂ at 0.8 Å, O₂ at 1.2 Å, O₂ at 2.5 Å", "on_the_relaxed_bare_face": "each element's outermost atom lies at a depth of 0.0 Å for O and 0.7 Å for Ta", "note": "The lattice lengths are the unstrained crystal's, and the bare levels the strained film's.", "hse06_gap_eV": 4.69, "r2scan_rvv10_gap_without_spin_orbit_coupling_eV": 3.68, "spin_orbit_coupling_included": true, "bare_ionisation_energy_eV": 8.73, "bare_electron_affinity_eV": 4.04}, "fit": "2 cells of Ta₂O₅(100) on 1 of ScAl₃N₄(010), with [001] along [001], in 56.5 Å² and 180 atoms; the film is strained by +4.5% and +1.5% in the plane and −1.7% along its normal", "values": {"valence_offset_eV": -0.66, "conduction_offset_eV": -1.01, "work_of_separation_J_per_m2": 2.73, "shortest_distance_across_A": 1.86, "interface_dipole_eV": 2.05, "alignment": "staggered (type II), with the lower conduction edge in Ta₂O₅ and the higher valence edge in ScAl₃N₄"}, "standard_errors": {}, "definitions": {"valence_offset_eV": "The film's valence edge less the substrate's.", "conduction_offset_eV": "The film's conduction edge less the substrate's.", "work_of_separation_J_per_m2": "The energy to part the interface into two relaxed slabs, with the film still strained.", "shortest_distance_across_A": "The shortest distance between an atom of the substrate and one of the film.", "interface_dipole_eV": "How far joining raises the film's levels against the substrate's, from where a common vacuum level puts them."}, "search": ["the learned potential PET-MAD, with D3's dispersion, relaxed 32 placings, and has a work of separation of 2.70 J/m² for this one", "ScAl₃N₄ ends, before relaxing and in one cell of its face, in ScAl₃N₄, ScAl₃N₄ at 1.6 Å", "Ta₂O₅ ends, before relaxing and in one cell of its face, in O₂, Ta₂ at 0.8 Å, O₂ at 1.2 Å, O₂ at 2.5 Å", "ScAl₃N₄'s indices are on its ordered cell's axes, and its (010) is the (11-20) face of its parent wurtzite"], "other_endings": [], "bonding": "shortest distance across 1.86 Å (O–Al, the film's atom first); contacts within 1.17 times their covalent radii and 0.7 Å of both atoms' shortest: O–Al 5.3 per nm² at 1.86–1.90 Å, O–Sc 3.5 per nm² at 2.06–2.26 Å, Ta–N 7.1 per nm² at 2.08–2.17 Å", "structure": {"cell_A": [[5.592, 0.0, 0.0], [0.0, 10.111, 0.0], [0.0, 0.0, 50.4]], "symbols": "Sc Al Al Al N N N N Sc Al Al Al N N N N Sc Al Al Al N N N N Sc Al Al Al N N N N Sc Al Al Al N N N N Sc Al Al Al N N N N Sc Al Al Al N N N N Sc Al Al Al N N N N Sc Al Al Al N N N N Sc Al Al Al N N N N Sc Al Al Al N N N N Sc Al Al Al N N N N O O Ta Ta O O O O O O Ta Ta O O O O Ta Ta O O O O O O Ta Ta O O O O Ta Ta O O O O O O Ta Ta O O O O Ta Ta O O O O O O Ta Ta O O O O Ta Ta O O O O O O Ta Ta O O O O Ta Ta O O O O O O Ta Ta O O", "substrate_atoms": 96, "positions_from_the_learned_potential_A": [[2.72, 4.99, 7.06], [4.48, 2.71, 7.64], [3.01, 0.13, 7.51], [4.41, 7.66, 7.55], [4.64, 4.47, 7.35], [2.86, 1.93, 7.43], [4.55, 9.41, 7.14], [2.78, 6.93, 7.42], [0.03, 10.06, 8.74], [1.87, 7.6, 8.88], [5.57, 5.1, 8.84], [1.83, 2.55, 8.88], [2.0, 9.51, 8.88], [0.0, 7.06, 8.89], [1.73, 4.41, 8.76], [0.01, 2.03, 8.94], [2.77, 5.04, 10.42], [4.69, 2.62, 10.53], [2.84, 0.04, 10.48], [4.64, 7.6, 10.51], [4.78, 4.52, 10.48], [2.82, 2.01, 10.49], [4.58, 9.48, 10.42], [2.78, 7.12, 10.5], [0.0, 10.11, 12.07], [1.91, 7.68, 12.07], [0.04, 5.11, 12.07], [1.86, 2.54, 12.07], [2.0, 9.58, 12.07], [0.04, 7.07, 12.07], [1.76, 4.41, 12.07], [0.0, 2.08, 12.07], [2.8, 5.05, 13.67], [4.7, 2.63, 13.67], [2.83, 0.05, 13.67], [4.66, 7.6, 13.67], [4.79, 4.53, 13.67], [2.84, 2.01, 13.67], [4.55, 9.47, 13.67], [2.8, 7.13, 13.67], [0.0, 10.11, 15.27], [1.91, 7.68, 15.27], [0.04, 5.11, 15.27], [1.86, 2.54, 15.27], [2.0, 9.58, 15.27], [0.04, 7.07, 15.27], [1.76, 4.41, 15.27], [0.0, 2.08, 15.27], [2.8, 5.05, 16.87], [4.7, 2.63, 16.87], [2.83, 0.05, 16.87], [4.66, 7.6, 16.87], [4.79, 4.53, 16.87], [2.84, 2.01, 16.87], [4.55, 9.47, 16.87], [2.8, 7.13, 16.87], [0.0, 10.11, 18.47], [1.91, 7.68, 18.47], [0.04, 5.11, 18.47], [1.86, 2.54, 18.47], [2.0, 9.58, 18.47], [0.04, 7.07, 18.47], [1.76, 4.41, 18.47], [0.0, 2.08, 18.47], [2.79, 5.05, 20.08], [4.69, 2.62, 20.06], [2.84, 0.04, 20.07], [4.66, 7.61, 20.05], [4.78, 4.52, 20.06], [2.82, 2.01, 20.08], [4.57, 9.48, 20.09], [2.8, 7.13, 20.06], [0.02, 10.11, 21.71], [1.9, 7.66, 21.64], [0.02, 5.11, 21.64], [1.82, 2.54, 21.65], [2.01, 9.57, 21.67], [0.04, 7.07, 21.63], [1.75, 4.41, 21.7], [5.56, 2.07, 21.66], [2.78, 5.02, 23.32], [4.62, 2.6, 23.23], [2.85, 0.02, 23.26], [4.64, 7.65, 23.2], [4.75, 4.5, 23.21], [2.77, 1.98, 23.27], [4.6, 9.52, 23.35], [2.83, 7.08, 23.22], [5.59, 10.05, 25.08], [1.87, 7.59, 24.74], [5.55, 5.17, 24.74], [1.7, 2.48, 24.76], [2.02, 9.44, 24.78], [0.07, 7.1, 24.65], [1.71, 4.36, 24.94], [5.47, 2.13, 24.79], [4.37, 5.81, 43.34], [1.58, 0.78, 43.33], [0.18, 4.66, 42.65], [2.98, 1.94, 42.65], [1.6, 3.31, 42.73], [4.4, 3.28, 42.73], [2.95, 1.43, 40.83], [0.16, 5.17, 40.84], [1.09, 3.05, 39.47], [3.89, 3.56, 39.46], [2.58, 2.06, 39.08], [5.37, 4.55, 39.08], [4.46, 1.12, 38.34], [1.65, 5.49, 38.33], [2.76, 2.96, 37.2], [5.57, 3.64, 37.21], [4.63, 2.02, 36.46], [1.83, 4.57, 36.46], [0.53, 1.04, 36.07], [3.32, 5.57, 36.08], [1.38, 3.9, 34.73], [4.22, 2.71, 34.73], [5.08, 5.57, 33.38], [2.29, 1.04, 33.37], [0.98, 4.59, 32.99], [3.78, 2.04, 32.99], [2.85, 3.65, 32.25], [0.04, 2.97, 32.24], [1.15, 5.5, 31.1], [3.97, 1.12, 31.1], [3.04, 4.56, 30.37], [0.25, 2.06, 30.36], [4.52, 3.58, 29.97], [1.73, 3.06, 29.99], [5.47, 1.49, 28.6], [2.69, 5.3, 28.66], [3.6, 3.22, 26.93], [0.8, 3.84, 27.29], [5.26, 2.37, 26.91], [2.47, 4.83, 26.81], [1.64, 1.46, 26.33], [4.34, 5.5, 26.1], [4.37, 0.75, 43.34], [1.58, 5.84, 43.33], [0.18, 9.71, 42.65], [2.98, 7.0, 42.65], [1.6, 8.37, 42.73], [4.4, 8.34, 42.73], [2.95, 6.49, 40.83], [0.16, 0.12, 40.84], [1.09, 8.1, 39.47], [3.89, 8.62, 39.46], [2.58, 7.12, 39.08], [5.37, 9.6, 39.08], [4.46, 6.17, 38.34], [1.65, 0.44, 38.33], [2.76, 8.02, 37.2], [5.57, 8.7, 37.21], [4.63, 7.07, 36.46], [1.83, 9.63, 36.46], [0.53, 6.1, 36.07], [3.32, 0.51, 36.08], [1.38, 8.96, 34.73], [4.22, 7.77, 34.73], [5.08, 0.52, 33.38], [2.29, 6.09, 33.37], [0.98, 9.65, 32.99], [3.78, 7.1, 32.99], [2.85, 8.7, 32.25], [0.04, 8.02, 32.24], [1.16, 0.44, 31.11], [3.97, 6.19, 31.11], [3.03, 9.6, 30.38], [0.23, 7.11, 30.35], [4.52, 8.62, 29.95], [1.72, 8.09, 30.01], [5.49, 6.54, 28.54], [2.55, 0.1, 28.66], [3.69, 8.21, 26.76], [0.69, 8.91, 26.91], [5.29, 7.27, 26.79], [2.55, 9.88, 26.76], [1.79, 6.59, 26.36], [4.23, 0.61, 26.47]], "relaxed_positions_A": [[2.72, 4.99, 7.06], [4.48, 2.71, 7.64], [3.01, 0.13, 7.51], [4.41, 7.66, 7.55], [4.64, 4.47, 7.35], [2.86, 1.93, 7.43], [4.55, 9.41, 7.14], [2.78, 6.93, 7.42], [0.03, 10.06, 8.74], [1.87, 7.6, 8.88], [5.57, 5.1, 8.84], [1.83, 2.55, 8.88], [2.0, 9.51, 8.88], [0.0, 7.06, 8.89], [1.73, 4.41, 8.76], [0.01, 2.03, 8.94], [2.77, 5.04, 10.42], [4.69, 2.62, 10.53], [2.84, 0.04, 10.48], [4.64, 7.6, 10.51], [4.78, 4.52, 10.48], [2.82, 2.01, 10.49], [4.58, 9.48, 10.42], [2.78, 7.12, 10.5], [0.0, 10.11, 12.07], [1.91, 7.68, 12.07], [0.04, 5.11, 12.07], [1.86, 2.54, 12.07], [2.0, 9.58, 12.07], [0.04, 7.07, 12.07], [1.76, 4.41, 12.07], [0.0, 2.08, 12.07], [2.8, 5.05, 13.67], [4.7, 2.63, 13.67], [2.83, 0.05, 13.67], [4.66, 7.6, 13.67], [4.79, 4.53, 13.67], [2.84, 2.01, 13.67], [4.55, 9.47, 13.67], [2.8, 7.13, 13.67], [0.0, 10.11, 15.27], [1.91, 7.68, 15.27], [0.04, 5.11, 15.27], [1.86, 2.54, 15.27], [2.0, 9.58, 15.27], [0.04, 7.07, 15.27], [1.76, 4.41, 15.27], [0.0, 2.08, 15.27], [2.8, 5.05, 16.87], [4.7, 2.63, 16.87], [2.83, 0.05, 16.87], [4.66, 7.6, 16.87], [4.79, 4.53, 16.87], [2.84, 2.01, 16.87], [4.55, 9.47, 16.87], [2.8, 7.13, 16.87], [0.0, 10.11, 18.47], [1.91, 7.68, 18.47], [0.04, 5.11, 18.47], [1.86, 2.54, 18.47], [2.0, 9.58, 18.47], [0.04, 7.07, 18.47], [1.76, 4.41, 18.47], [0.0, 2.08, 18.47], [2.79, 5.04, 20.09], [4.69, 2.62, 20.07], [2.84, 0.05, 20.08], [4.66, 7.61, 20.06], [4.78, 4.52, 20.06], [2.82, 2.02, 20.08], [4.57, 9.49, 20.09], [2.8, 7.12, 20.06], [0.02, 10.1, 21.72], [1.91, 7.66, 21.65], [0.02, 5.11, 21.65], [1.82, 2.55, 21.67], [2.01, 9.56, 21.67], [0.04, 7.08, 21.64], [1.75, 4.42, 21.72], [5.56, 2.06, 21.66], [2.78, 5.01, 23.36], [4.62, 2.6, 23.24], [2.84, 0.03, 23.28], [4.64, 7.64, 23.21], [4.75, 4.5, 23.21], [2.77, 1.99, 23.28], [4.59, 9.51, 23.37], [2.83, 7.08, 23.23], [5.56, 10.03, 25.1], [1.88, 7.59, 24.77], [5.54, 5.17, 24.75], [1.71, 2.47, 24.79], [2.0, 9.45, 24.78], [0.08, 7.09, 24.66], [1.68, 4.34, 24.95], [5.48, 2.11, 24.8], [4.36, 5.78, 43.35], [1.57, 0.75, 43.34], [0.18, 4.63, 42.66], [2.98, 1.91, 42.66], [1.6, 3.28, 42.74], [4.39, 3.25, 42.74], [2.95, 1.4, 40.84], [0.15, 5.14, 40.85], [1.09, 3.01, 39.48], [3.88, 3.53, 39.47], [2.57, 2.03, 39.09], [5.37, 4.52, 39.09], [4.45, 1.09, 38.35], [1.64, 5.46, 38.34], [2.75, 2.93, 37.22], [5.56, 3.61, 37.22], [4.63, 1.99, 36.47], [1.82, 4.54, 36.47], [0.52, 1.01, 36.08], [3.32, 5.54, 36.09], [1.38, 3.87, 34.74], [4.21, 2.68, 34.74], [5.08, 5.54, 33.39], [2.29, 1.01, 33.38], [0.97, 4.56, 33.0], [3.78, 2.01, 33.0], [2.84, 3.62, 32.26], [0.04, 2.94, 32.25], [1.14, 5.46, 31.11], [3.96, 1.09, 31.11], [3.02, 4.53, 30.39], [0.23, 2.03, 30.37], [4.51, 3.54, 29.98], [1.73, 3.03, 30.0], [5.47, 1.46, 28.61], [2.68, 5.27, 28.68], [3.59, 3.21, 26.89], [0.78, 3.84, 27.3], [5.25, 2.36, 26.92], [2.45, 4.82, 26.83], [1.63, 1.45, 26.37], [4.31, 5.5, 26.1], [4.36, 0.72, 43.35], [1.57, 5.8, 43.34], [0.18, 9.68, 42.66], [2.98, 6.97, 42.66], [1.6, 8.34, 42.74], [4.39, 8.3, 42.74], [2.95, 6.46, 40.84], [0.15, 0.08, 40.85], [1.09, 8.07, 39.48], [3.88, 8.59, 39.47], [2.57, 7.08, 39.09], [5.37, 9.57, 39.09], [4.45, 6.14, 38.35], [1.64, 0.41, 38.34], [2.75, 7.99, 37.22], [5.56, 8.67, 37.22], [4.63, 7.04, 36.47], [1.82, 9.6, 36.47], [0.52, 6.07, 36.08], [3.31, 0.48, 36.09], [1.38, 8.92, 34.74], [4.21, 7.74, 34.74], [5.08, 0.49, 33.39], [2.29, 6.06, 33.38], [0.97, 9.62, 33.0], [3.78, 7.06, 33.0], [2.84, 8.67, 32.26], [0.04, 7.99, 32.25], [1.15, 0.41, 31.12], [3.96, 6.15, 31.12], [3.02, 9.58, 30.4], [0.22, 7.08, 30.35], [4.51, 8.59, 29.97], [1.71, 8.05, 30.02], [5.47, 6.52, 28.54], [2.54, 0.06, 28.67], [3.69, 8.22, 26.7], [0.67, 8.9, 26.92], [5.28, 7.26, 26.79], [2.53, 9.88, 26.78], [1.77, 6.58, 26.38], [4.2, 0.61, 26.48]], "largest_force_eV_per_A": 0.023}, "run_times": ["structure search with the learned potential PET-MAD and D3 (180 atoms): 379 s on 16 vCPUs (AMD EPYC).", "r²SCAN+rVV10 potentials and edges of a bulk crystal in our DFT code, 2 runs (8 to 14 atoms): 4 to 9 s each on 16 vCPUs (AMD EPYC, Intel Xeon).", "HSE06 band edges of a bulk crystal in our DFT code, 2 runs (8 to 14 atoms): 8 to 10 s each on 16 vCPUs (AMD EPYC).", "r²SCAN+rVV10 relaxation of a slab in our DFT code, 3 runs (84 to 180 atoms): 54 to 674 s each on 16 vCPUs (AMD EPYC).", "r²SCAN+rVV10 single point of a slab in our DFT code, 3 runs (84 to 180 atoms): 19 to 89 s each on 16 vCPUs (AMD EPYC)."]}